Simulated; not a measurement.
{"formula": "Mg2MnRh3", "space_group": "Cmmm", "property": "Bader charges", "method": {"name": "r²SCAN, with Bader's analysis of the density", "program": "our DFT code", "known_error": "In our tests on over 100 crystals, our DFT code's and VASP's mean charges of an element differed by 0.01 e in the median, and by about 0.3 e at most, in perchlorates, where our DFT code's match a calculation with all the electrons."}, "notes": ["Sites are numbered by element in the order of the structure's list, and are given only where an element's atoms differ by 0.05 e or more.", "A Bader charge is not an oxidation state: in a salt it's usually smaller, and in an alloy it also counts how the atoms share the space.", "Our own script averages the atoms' charges, and gives any maximum of the density on a bond between two like atoms of a non-metal or metalloid to those atoms.", "Electrons between the atoms, as in an electride, count as an atom's unless the density has a maximum there.", "The remaining notes are on the crystal's structure and ground state.", "r²SCAN can give a metal moments that are too large, or that the real one lacks, and can choose the wrong order."], "values": {"mean_charges_e": {"Mg": 1.59, "Mn": 0.78, "Rh": -1.32}, "charges_of_unlike_sites_e": {"Rh1": -1.42, "Rh2": -1.27}, "mean_basin_volumes_Å3": {"Mg": 5.1, "Mn": 10.8, "Rh": 21.8}}, "structure": {"cell": {"a": 4.34, "b": 13.004, "c": 6.117}, "sites": [["Mg", "2a", 0, 0, 0], ["Mg", "2d", 0, 0, 0.5], ["Mg", "4i", 0, 0.3338, 0], ["Mn", "4j", 0, 0.3339, 0.5], ["Rh", "4l", 0, 0.5, 0.2572], ["Rh", "8n", 0, 0.1692, 0.2577]], "relaxed_in": "r²SCAN", "starting_structure": "a guess, made by putting other elements into another crystal's structure, and relaxing or resizing it with learned potentials"}, "ground_state": {"method": "r²SCAN", "program": "our DFT code", "energy_above_hull_meV_per_atom": 0, "magnetic_order": "antiferromagnetic"}, "run_times": {"this_property": ["Our DFT code, r²SCAN single point with Bader charges (24 atoms, 288 k-points, spin-polarised): 64 s on 16 vCPUs (AMD EPYC)."]}}